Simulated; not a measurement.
{"formula": "Nb6AuAl", "space_group": "Pm-3", "property": "orbital make-up of the electronic states", "method": {"name": "r²SCAN, with Löwdin's projections of the states", "program": "our DFT code", "known_error": "In our tests on 61 crystals, our DFT code and VASP agreed within 0.05 eV on a centre and 1 point on a share nine times in ten, but another choice of orbitals often changes a share by 10 to 60% of itself, and typically moves a centre by 0.1 eV, or by 0.3 for an early metal's d and 0.7 for a metal's p."}, "notes": ["Our DFT code projects the states on free atoms' orbitals, made orthogonal by Löwdin's method, and our own script averages over energy, so counts and shares are approximate.", "A shell's centre is the mean energy of the middle 80% of its filled states, over all its element's atoms, and its marks are the means around their 10% and 90% points. Its count includes its share of the bonds, so a formally empty shell has one too.", "Energies are from the Fermi level, and states are counted down to −12 eV, or −17 for Nb 4d and Al 3p. A shell may have gaps between its marks, so its centre is a mean and needn't be a level. Weight in a distant band can pull a mark far out, and the centre too.", "Densities of states are of both spins, and are converged to about 5%, except beside narrow peaks and in dips. Those at the Fermi level are averaged over about 0.1 eV, so beside a steep edge they take in its tail.", "The rest of the states lies in shells that aren't named, such as most elements' outer s, or in no orbital, as between the atoms. Most metals' empty p shells aren't projected on, so their neighbours' counts and shares take in part of that weight.", "These states are calculated without spin–orbit coupling, which would split Au 5d."], "caution": "The crystal's structure or ground state is in some doubt; see the notes after the results.", "structure": {"cell": {"a": 5.202}, "sites": [["Nb", "6f", 0.2512, 0, 0.5], ["Au", "1a", 0, 0, 0], ["Al", "1b", 0.5, 0.5, 0.5]], "relaxed_in": "r²SCAN", "starting_structure": "a guess, made by putting other elements into another crystal's structure, and relaxing or resizing it with learned potentials"}, "values": {"filled_shells": {"Nb 4d": {"electrons_per_atom": 4.3, "centre_eV": -1.97, "lower_mark_eV": -4.7, "upper_mark_eV": -0.4}, "Au 5d": {"electrons_per_atom": 9.3, "centre_eV": -5.81, "lower_mark_eV": -6.1, "upper_mark_eV": -4.4}, "Al 3p": {"electrons_per_atom": 2.2, "centre_eV": -2.72, "lower_mark_eV": -4.3, "upper_mark_eV": -1.0}}, "states_at_the_fermi_level_per_eV_per_atom": 1.35, "mean_states_per_eV_per_atom_in_ranges_from_the_fermi_level": {"−1.5 to 0 eV": 0.9, "−0.3 to 0 eV": 1.15, "0 to 0.3 eV": 1.45, "0 to 1.5 eV": 0.69}, "shares_at_the_fermi_level_percent": {"Nb 4d": 84, "Au 5d": 3, "Al 3p": 3, "the rest": 10}, "states_at_the_fermi_level_per_eV_per_atom_of_its_element": {"Nb 4d": 1.51, "Au 5d": 0.31, "Al 3p": 0.3}}, "ground_state": {"method": "r²SCAN", "program": "our DFT code", "energy_above_hull_meV_per_atom": 20, "magnetic_order": "ferromagnetic", "kind_of_order_is_decided_in_this_method": false}, "notes_on_the_results": {"notes": ["Within 1.5 eV of the Fermi level the density of states, per eV and atom and averaged over about 0.1 eV, is highest (1.50) at +0.10 eV. It stays above half of that from −0.47 to +0.42 eV. Within 1.5 eV of the Fermi level it is lowest (0.37) at +1.20 eV.", "The remaining notes are on the crystal's structure and ground state.", "The magnetic order is undecided, since the lowest states are too close to rank with confidence. DFT often gives a metal weak moments that the real one lacks, so this one's may not be real."]}, "run_times": {"this_property": ["Our DFT code, r²SCAN single point with density of states (8 atoms, 7×7×7 k-mesh, 13×13×13 k-mesh for the density of states, spin-polarised): 18 s on 16 vCPUs (AMD EPYC)."]}}